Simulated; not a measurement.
{"formula": "Hf3Pd12Cu", "space_group": "P4/mmm", "property": "Bader charges", "method": {"name": "r²SCAN, with Bader's analysis of the density", "program": "our DFT code", "known_error": "In our tests on over 100 crystals, our DFT code's and VASP's mean charges of an element differed by 0.01 e in the median, and by about 0.3 e at most, in perchlorates, where our DFT code's match a calculation with all the electrons."}, "notes": ["Sites are numbered by element in the order of the structure's list, and are given only where an element's atoms differ by 0.05 e or more.", "A Bader charge is not an oxidation state: in a salt it's usually smaller, and in an alloy it also counts how the atoms share the space.", "Our own script averages the atoms' charges, and gives any maximum of the density on a bond between two like atoms of a non-metal or metalloid to those atoms.", "Electrons between the atoms, as in an electride, count as an atom's unless the density has a maximum there.", "The values leave out spin–orbit coupling."], "structure": {"cell": {"a": 3.959, "c": 15.749}, "sites": [["Hf", "1a", 0, 0, 0], ["Hf", "2g", 0, 0, 0.2581], ["Pd", "1c", 0.5, 0.5, 0], ["Pd", "1d", 0.5, 0.5, 0.5], ["Pd", "2h", 0.5, 0.5, 0.2517], ["Pd", "4i", 0, 0.5, 0.126], ["Pd", "4i", 0, 0.5, 0.378], ["Cu", "1b", 0, 0, 0.5]], "relaxed_in": "r²SCAN", "starting_structure": "a guess, made by putting other elements into another crystal's structure, and relaxing or resizing it with learned potentials"}, "values": {"mean_charges_e": {"Hf": 1.85, "Pd": -0.48, "Cu": 0.25}, "charges_of_unlike_sites_e": {"Pd1": -0.6, "Pd2": -0.18, "Pd3": -0.57, "Pd4": -0.58, "Pd5": -0.39}, "mean_basin_volumes_Å3": {"Hf": 12.3, "Pd": 16.5, "Cu": 12.0}}, "ground_state": {"method": "r²SCAN", "program": "our DFT code", "energy_above_hull_meV_per_atom": 9, "magnetic_order": "none"}, "run_times": {"this_property": ["Our DFT code, r²SCAN single point with Bader charges (16 atoms, 864 k-points): 34 s on 16 vCPUs (Intel Xeon)."]}}